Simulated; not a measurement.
{"series": "Ordered monolayers: R–OH → RO* + ½ H₂; bare Al(111); 3.63 molecules per nm²", "what_changes": "the tail", "about": "These values are gathered from the members' own records, and the series may have further members that aren't given here. A pair of members is compared in the methods that have both. The methods disagree on it if two put it in opposite orders, each by more than any stated margin, and it's otherwise too close to tell if one is within that margin. Signs are counted likewise. A percentage is null where the mean size is within the margin. Agreement between methods doesn't show that they're right.", "quantities": [{"quantity": "the energy of the equation, per molecule, in eV", "methods_and_checks": ["Plane-wave PAW DFT in VASP 6.6.1, at 0 K with no vibrations. rev-vdW-DF2 relaxed the structures, and r²SCAN+rVV10, optB88-vdW and BEEF-vdW are single points on those. This slab is thin: in single points with six more planes, three layers bound 0.05 to 0.14 eV (3 to 4%) more weakly, and their changes of work function were up to 0.1 eV (8%) more negative. These calculations missed our marks against measured monolayers, as their changes of work function are off by 69 to 87%, mostly too negative, and their energies are unchecked. A second, harder search of 55 random layers found a packing over 0.1 eV lower for 3 of them, by up to 0.3 eV (16%). It moved their changes of work function, which depend strongly on the packing, by about 0.14 eV (12%) on average, and by up to 1.6 eV."], "members": [{"member": "R = butyl", "rev-vdW-DF2": -1.42, "r²SCAN+rVV10": -1.38, "optB88-vdW": -1.61, "BEEF-vdW": -1.22}, {"member": "R = phenyl", "rev-vdW-DF2": -1.36, "r²SCAN+rVV10": -1.32, "optB88-vdW": -1.59, "BEEF-vdW": -1.18}, {"member": "R = octyl", "rev-vdW-DF2": -1.77, "r²SCAN+rVV10": -1.73, "optB88-vdW": -2.09, "BEEF-vdW": -1.53}, {"member": "R = 1H,1H,2H,2H-perfluorodecyl", "rev-vdW-DF2": -1.69, "r²SCAN+rVV10": -1.85, "optB88-vdW": -2.23, "BEEF-vdW": -1.71}, {"member": "R = dodecyl", "rev-vdW-DF2": -2.03, "r²SCAN+rVV10": -1.94, "optB88-vdW": -2.5, "BEEF-vdW": -1.74}, {"member": "R = octadecyl", "rev-vdW-DF2": -2.62, "r²SCAN+rVV10": -2.57, "optB88-vdW": -3.28, "BEEF-vdW": -2.28}], "agreement": {"margin": 0.1, "all methods": {"on_each_member's_sign": {"agree": 6, "disagree": 0}, "on_each_pair's_order": {"agree": 12, "disagree": 0, "too_close_to_tell": 3}}, "r²SCAN+rVV10 against rev-vdW-DF2": {"on_each_member's_sign": {"agree": 6, "disagree": 0}, "on_each_pair's_order": {"agree": 12, "disagree": 0, "too_close_to_tell": 3}, "mean_difference": 0.0167, "mean_absolute_difference_as_percent_of_the_mean_size": 3.9, "mean_absolute_difference_in_changes_between_members_as_percent_of_their_mean_size": 15.6}, "optB88-vdW against rev-vdW-DF2": {"on_each_member's_sign": {"agree": 6, "disagree": 0}, "on_each_pair's_order": {"agree": 13, "disagree": 0, "too_close_to_tell": 2}, "mean_difference": -0.402, "mean_absolute_difference_as_percent_of_the_mean_size": 22.1, "mean_absolute_difference_in_changes_between_members_as_percent_of_their_mean_size": 41.8}, "BEEF-vdW against rev-vdW-DF2": {"on_each_member's_sign": {"agree": 6, "disagree": 0}, "on_each_pair's_order": {"agree": 12, "disagree": 0, "too_close_to_tell": 3}, "mean_difference": 0.205, "mean_absolute_difference_as_percent_of_the_mean_size": 11.7, "mean_absolute_difference_in_changes_between_members_as_percent_of_their_mean_size": 26.4}}}, {"quantity": "the change of work function, in eV", "methods_and_checks": ["Plane-wave PAW DFT in VASP 6.6.1, at 0 K with no vibrations. rev-vdW-DF2 relaxed the structures, and r²SCAN+rVV10, optB88-vdW and BEEF-vdW are single points on those. This slab is thin: in single points with six more planes, three layers bound 0.05 to 0.14 eV (3 to 4%) more weakly, and their changes of work function were up to 0.1 eV (8%) more negative. These calculations missed our marks against measured monolayers, as their changes of work function are off by 69 to 87%, mostly too negative, and their energies are unchecked. A second, harder search of 55 random layers found a packing over 0.1 eV lower for 3 of them, by up to 0.3 eV (16%). It moved their changes of work function, which depend strongly on the packing, by about 0.14 eV (12%) on average, and by up to 1.6 eV."], "members": [{"member": "R = butyl", "rev-vdW-DF2": -1.42, "r²SCAN+rVV10": -1.5, "optB88-vdW": -1.41, "BEEF-vdW": -1.38}, {"member": "R = phenyl", "rev-vdW-DF2": 0.43, "r²SCAN+rVV10": 0.46, "optB88-vdW": 0.48, "BEEF-vdW": 0.54}, {"member": "R = octyl", "rev-vdW-DF2": -1.41, "r²SCAN+rVV10": -1.48, "optB88-vdW": -1.39, "BEEF-vdW": -1.36}, {"member": "R = 1H,1H,2H,2H-perfluorodecyl", "rev-vdW-DF2": 0.12, "r²SCAN+rVV10": 0.02, "optB88-vdW": 0.15, "BEEF-vdW": 0.18}, {"member": "R = dodecyl", "rev-vdW-DF2": -1.38, "r²SCAN+rVV10": -1.46, "optB88-vdW": -1.36, "BEEF-vdW": -1.33}, {"member": "R = octadecyl", "rev-vdW-DF2": -1.45, "r²SCAN+rVV10": -1.54, "optB88-vdW": -1.43, "BEEF-vdW": -1.41}], "agreement": {"margin": 0.3, "all methods": {"on_each_member's_sign": {"agree": 5, "disagree": 0, "too_close_to_tell": 1}, "on_each_pair's_order": {"agree": 9, "disagree": 0, "too_close_to_tell": 6}}, "r²SCAN+rVV10 against rev-vdW-DF2": {"on_each_member's_sign": {"agree": 5, "disagree": 0, "too_close_to_tell": 1}, "on_each_pair's_order": {"agree": 9, "disagree": 0, "too_close_to_tell": 6}, "mean_difference": -0.065, "mean_absolute_difference_as_percent_of_the_mean_size": 7.2, "mean_absolute_difference_in_changes_between_members_as_percent_of_their_mean_size": 5.1}, "optB88-vdW against rev-vdW-DF2": {"on_each_member's_sign": {"agree": 5, "disagree": 0, "too_close_to_tell": 1}, "on_each_pair's_order": {"agree": 9, "disagree": 0, "too_close_to_tell": 6}, "mean_difference": 0.025, "mean_absolute_difference_as_percent_of_the_mean_size": 2.4, "mean_absolute_difference_in_changes_between_members_as_percent_of_their_mean_size": 1.6}, "BEEF-vdW against rev-vdW-DF2": {"on_each_member's_sign": {"agree": 5, "disagree": 0, "too_close_to_tell": 1}, "on_each_pair's_order": {"agree": 9, "disagree": 0, "too_close_to_tell": 6}, "mean_difference": 0.0583, "mean_absolute_difference_as_percent_of_the_mean_size": 5.6, "mean_absolute_difference_in_changes_between_members_as_percent_of_their_mean_size": 2.9}}}]}